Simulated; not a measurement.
{"material": "P6/mmm HfB₂(10-11) on F-43m AlAs(110)", "family": "metals on semiconductors and insulators", "design": {"substrate": "AlAs", "film": "HfB2", "fit": 1}, "method": "One abrupt interface between two stoichiometric slabs in vacuum, at 0 K, with the film strained to the substrate. Indices are on the axes of each space group's standard setting. Each crystal was relaxed beforehand in r²SCAN+rVV10 in VASP. The learned potential PET-MAD ranked its faces and endings, and with D3 chose the arrangement, and but for magnetic metals and some other magnets set the film's thinning and inner displacements and each slab's far face, which DFT holds as they are. r²SCAN+rVV10 in our DFT code (PAW, 480 eV, dipole correction) relaxed up to 6 Å on each side of the interface, and the same atoms of each slab alone, for up to three pairs of endings. The values are those of the pair with the highest work of separation less the cost of its two cuts, which is the potential's less what the bare slabs gain in DFT. Band edges are those of the unstrained bulk crystals in HSE06, plus any spin–orbit shift from r²SCAN in VASP, lined up by the atoms' potentials in each slab's middle, and followed to the interface along any field there.", "check_against_measurements": {"summary": "The barriers were compared with published measurements on 249 pairs, whatever face was measured and with a pair's two barriers related by its measured gap, and were 0.45 eV off for electrons and 0.53 for holes (root mean square), with the largest misses on wide gaps. Their differences between two substrates under one metal beat predicting none, though for electrons only narrowly without the gaps of over 5 eV, but those between two metals on one substrate didn't: they were 0.44 eV off against 0.38, though 70% of those measured at 0.2 eV or more had the right sign. The works were compared with those of 62 pairs, mostly from liquid drops on ceramics or glass and then raised by 28% (the median by which the solid metals' calculated surface energies exceed their liquids' measured surface tensions), and were 0.76 J/m² too high on average, most of all on nitrides, SiC and diamond, and their differences were worse than predicting none (1.04 against 0.54 J/m²). The dipole is unchecked. Where two metals' barriers were calculated to differ by 0.65 eV or more, the measured difference was typically a third of that, so a ranking of metals is the calculation's, and may not hold in real contacts. The 25 electron barriers that were calculated at 0.6 eV or less, with 1.5 eV or more for holes, were 0.5 eV too low on average. About a fifth of the library was added after this comparison: most of its magnets, ordered alloys and semimetals, every crystal of over 24 atoms, and those with Pr, Nd or a noble gas. Eleven electron barriers with those metals, seven of them Cr's, were then 0.77 eV off, or 0.43 without Cr on BN, which was 2.2 eV too low. Three more were stopped unfinished.", "properties": {"electron barrier": {"bar": "missed, with an error in a change of substrate of 0.63 eV, against a bar of 0.40 and 1.31 for predicting no change", "least_change_taken_as_resolved": "0.65 eV"}, "hole barrier": {"bar": "missed, with an error in a change of substrate of 0.80 eV, against a bar of 0.40 and 1.71 for predicting no change", "least_change_taken_as_resolved": "0.8 eV"}}, "failed": {"a barrier's change between two metals on one substrate": "an error of 0.44 eV, against a bar of 0.40 and 0.38 for predicting no change", "work of separation": "an error in a change of 1.04 J/m², against a bar of 0.45 and 0.54 for predicting no change"}}, "known_limit": "Against measurements of liquid metals on crystals with a gap, this method's works of separation did worse than predicting no change. They are those of ideal, clean faces, and can be many times the measured ones, above all on diamond, SiC and nitrides. Our DFT code often warns that a k-mesh, which is shifted off Γ, lacks the crystal's symmetry. For 107 bulk crystals with that warning, the HSE06 gaps were within 0.1 eV of VASP's. Its effect on the slabs is untested.", "warnings": ["Nothing tests whether the two crystals would react, or whether this interface could be grown. Other faces, endings or oxygen contents can give very different values."], "substrate": {"formula": "AlAs", "space_group": "F-43m", "lattice_lengths_A": [5.667, 5.667, 5.667], "face": "(110)", "cells_in_the_ending": 1, "outer_planes_before_relaxing": "AlAs, AlAs at 2.0 Å", "hse06_gap_eV": 1.98, "r2scan_rvv10_gap_without_spin_orbit_coupling_eV": 1.76, "spin_orbit_coupling_included": true, "bare_ionisation_energy_eV": 5.74, "bare_electron_affinity_eV": 3.76}, "film": {"formula": "HfB2", "space_group": "P6/mmm", "lattice_lengths_A": [3.133, 3.133, 3.475], "face": "(10-11)", "cells_in_the_ending": 1, "outer_planes_before_relaxing": "B, Hf at 0.4 Å, B at 0.7 Å, B at 2.1 Å", "note": "The lattice lengths are the unstrained crystal's, and the bare levels the strained film's.", "bare_work_function_eV": 4.39}, "fit": "6 cells of HfB₂(10-11) on 4 of AlAs(110), with [11-2-3] along [1-1-1], in 90.8 Å² and 180 atoms; the film is strained by +5.0% and +4.4% in the plane and −0.8% along its normal", "values": {"electron_barrier_eV": 0.71, "hole_barrier_eV": 1.27, "work_of_separation_J_per_m2": 1.84, "shortest_distance_across_A": 2.08, "interface_dipole_eV": -0.08}, "standard_errors": {}, "definitions": {"electron_barrier_eV": "The substrate's conduction edge less the Fermi level.", "hole_barrier_eV": "The Fermi level less the substrate's valence edge.", "work_of_separation_J_per_m2": "The energy to part the interface into two relaxed slabs, with the film still strained.", "shortest_distance_across_A": "The shortest distance between an atom of the substrate and one of the film.", "interface_dipole_eV": "How far joining raises the film's levels against the substrate's, from where a common vacuum level puts them."}, "search": ["the learned potential PET-MAD, with D3's dispersion, relaxed 32 placings, and has a work of separation of 2.02 J/m² for this one", "AlAs ends, before relaxing and in one cell of its face, in AlAs, AlAs at 2.0 Å", "HfB₂ ends, before relaxing and in one cell of its face, in B, Hf at 0.4 Å, B at 0.7 Å, B at 2.1 Å"], "other_endings": [], "bonding": "shortest distance across 2.08 Å (B–Al, the film's atom first); contacts within 1.17 times their covalent radii and 0.7 Å of both atoms' shortest: B–Al 4.4 per nm² at 2.08–2.33 Å, B–As 2.2 per nm² at 2.09–2.19 Å, Hf–As 4.4 per nm² at 2.71–3.35 Å, Hf–Al 2.2 per nm² at 2.89–2.92 Å", "structure": {"cell_A": [[8.015, 5.667, 0.0], [-8.015, 5.667, 0.0], [0.0, 0.0, 43.2]], "symbols": "Al As Al As Al As Al As Al As Al As Al As Al As Al As Al As Al As Al As Al As Al As Al As Al As Al As Al As Al As Al As Al As Al As Al As Al As Al As Al As Al As Al As Al As Al As Al As Al As Al As Al As Al As Al As B Hf B B Hf B B Hf B B Hf B B Hf B B Hf B B Hf B B Hf B B Hf B B Hf B B Hf B B Hf B B Hf B B Hf B B Hf B B Hf B B Hf B B Hf B B Hf B B Hf B B Hf B B Hf B B Hf B B Hf B B Hf B B Hf B B Hf B B Hf B B Hf B B Hf B B Hf B B Hf B B Hf B B Hf B B Hf B B Hf B", "substrate_atoms": 72, "positions_from_the_learned_potential_A": [[-4.01, 5.24, 7.65], [-2.01, 9.75, 6.97], [-2.0, 8.52, 9.09], [-4.01, 7.09, 9.21], [-4.01, 5.65, 11.21], [-2.0, 9.89, 11.17], [-2.0, 8.5, 13.19], [-4.01, 7.08, 13.19], [-4.01, 5.67, 15.2], [-2.0, 9.92, 15.2], [-2.0, 8.5, 17.2], [-4.01, 7.08, 17.2], [-4.03, 5.61, 19.14], [6.02, 4.29, 19.15], [-2.02, 8.42, 21.01], [-4.0, 7.02, 21.12], [-3.25, 6.08, 23.21], [-2.1, 9.8, 22.95], [-0.0, 10.91, 7.65], [2.0, 4.08, 6.97], [2.0, 2.85, 9.09], [-0.0, 1.43, 9.21], [0.0, 11.32, 11.21], [2.0, 4.22, 11.17], [2.0, 2.83, 13.19], [0.0, 1.42, 13.19], [0.0, 0.0, 15.2], [2.0, 4.25, 15.2], [2.0, 2.83, 17.2], [0.0, 1.42, 17.2], [-7.99, 5.67, 19.18], [2.01, 4.25, 19.22], [2.05, 2.79, 21.18], [-0.04, 1.49, 21.12], [7.58, 5.83, 23.12], [2.38, 4.09, 23.24], [-0.0, 5.24, 7.65], [2.0, 9.75, 6.97], [2.0, 8.52, 9.09], [-0.0, 7.09, 9.21], [0.0, 5.65, 11.21], [2.0, 9.89, 11.17], [2.0, 8.5, 13.19], [0.0, 7.08, 13.19], [-0.0, 5.67, 15.2], [-6.01, 4.25, 15.2], [2.0, 8.5, 17.2], [0.0, 7.08, 17.2], [0.04, 5.72, 19.25], [1.98, 9.88, 19.26], [1.95, 8.63, 21.39], [0.03, 7.06, 21.39], [0.08, 5.27, 23.2], [-6.18, 4.66, 23.37], [4.0, 5.24, 7.65], [-2.01, 4.08, 6.97], [-2.0, 2.85, 9.09], [4.01, 7.09, 9.21], [4.01, 5.65, 11.21], [-2.0, 4.22, 11.17], [-2.0, 2.83, 13.19], [4.01, 7.08, 13.19], [4.01, 5.67, 15.2], [-2.0, 4.25, 15.2], [-2.0, 2.83, 17.2], [4.01, 7.08, 17.2], [3.98, 5.69, 19.23], [-1.98, 4.32, 19.12], [-2.08, 2.79, 20.97], [3.92, 7.13, 21.25], [4.27, 6.0, 23.42], [-2.02, 3.99, 23.01], [-0.36, 4.67, 36.23], [-2.81, 4.03, 35.97], [-1.31, 6.16, 35.78], [-0.62, 7.14, 34.26], [-0.45, 4.55, 33.86], [-2.94, 3.86, 33.57], [-2.27, 4.8, 32.13], [-0.76, 6.94, 31.79], [-0.6, 4.33, 31.43], [0.08, 5.29, 30.02], [-2.43, 4.58, 29.67], [-0.93, 6.72, 29.32], [-1.59, 2.93, 27.91], [-0.08, 5.08, 27.62], [-2.58, 4.35, 27.21], [-1.89, 5.35, 25.86], [-1.73, 2.74, 25.42], [-0.23, 4.95, 25.31], [3.65, 7.51, 36.23], [1.2, 6.87, 35.97], [2.7, 8.99, 35.78], [-4.62, 4.3, 34.26], [3.56, 7.38, 33.86], [1.07, 6.69, 33.57], [1.74, 7.64, 32.13], [-4.77, 4.1, 31.79], [3.41, 7.17, 31.43], [4.08, 8.12, 30.02], [1.58, 7.41, 29.67], [-4.93, 3.87, 29.31], [2.42, 5.76, 27.91], [3.93, 7.87, 27.54], [1.42, 7.21, 27.21], [2.09, 8.09, 25.72], [2.23, 5.59, 25.51], [3.76, 7.62, 25.13], [-3.03, 6.56, 36.23], [-5.48, 5.92, 35.97], [-3.98, 8.05, 35.78], [4.73, 3.36, 34.26], [-3.12, 6.44, 33.86], [-5.61, 5.74, 33.57], [-4.94, 6.69, 32.13], [-3.43, 8.83, 31.79], [-3.27, 6.22, 31.43], [-2.59, 7.18, 30.02], [-5.1, 6.47, 29.66], [-3.59, 8.6, 29.31], [-4.26, 4.82, 27.9], [-2.77, 6.97, 27.55], [-5.25, 6.26, 27.18], [-4.6, 7.24, 25.72], [-4.37, 4.59, 25.45], [-2.92, 6.74, 25.16], [0.98, 9.4, 36.23], [-1.47, 8.76, 35.97], [0.03, 10.88, 35.78], [0.72, 0.53, 34.26], [0.89, 9.27, 33.86], [-1.6, 8.58, 33.57], [-0.93, 9.52, 32.13], [-7.44, 5.99, 31.79], [0.74, 9.06, 31.43], [1.41, 10.01, 30.02], [-1.09, 9.3, 29.66], [-7.6, 5.76, 29.32], [-0.25, 7.66, 27.89], [1.29, 9.79, 27.55], [-1.23, 9.09, 27.18], [-0.53, 10.04, 25.78], [-0.41, 7.44, 25.47], [1.11, 9.48, 25.14], [2.32, 2.78, 36.23], [-0.14, 2.15, 35.97], [1.36, 4.27, 35.78], [2.06, 5.25, 34.26], [2.22, 2.66, 33.86], [-0.27, 1.97, 33.57], [0.4, 2.91, 32.13], [1.91, 5.05, 31.79], [2.08, 2.44, 31.43], [2.75, 3.4, 30.02], [0.24, 2.68, 29.67], [1.76, 4.82, 29.32], [1.08, 1.05, 27.91], [2.59, 3.2, 27.54], [0.08, 2.5, 27.22], [0.71, 3.43, 25.79], [0.96, 0.86, 25.5], [2.35, 2.98, 25.09], [6.32, 5.62, 36.23], [3.87, 4.98, 35.97], [5.37, 7.1, 35.78], [-1.95, 2.42, 34.26], [6.23, 5.49, 33.86], [3.74, 4.8, 33.57], [4.41, 5.75, 32.13], [-2.09, 2.22, 31.79], [6.08, 5.28, 31.43], [6.76, 6.23, 30.02], [4.25, 5.52, 29.66], [-2.26, 1.98, 29.31], [5.1, 3.88, 27.9], [6.61, 6.01, 27.56], [4.12, 5.28, 27.19], [4.8, 6.24, 25.71], [4.98, 3.67, 25.43], [6.58, 5.91, 25.19]], "relaxed_positions_A": [[-4.01, 5.24, 7.65], [-2.01, 9.75, 6.97], [-2.0, 8.52, 9.09], [-4.01, 7.09, 9.21], [-4.01, 5.65, 11.21], [-2.0, 9.89, 11.17], [-2.0, 8.5, 13.19], [-4.01, 7.08, 13.19], [-4.01, 5.67, 15.2], [-2.0, 9.92, 15.2], [-2.0, 8.5, 17.2], [-4.01, 7.08, 17.2], [-4.04, 5.61, 19.16], [6.0, 4.29, 19.14], [-2.04, 8.47, 21.07], [-4.01, 7.03, 21.13], [-3.24, 6.1, 23.22], [-2.27, 9.98, 22.91], [-0.0, 10.91, 7.65], [2.0, 4.08, 6.97], [2.0, 2.85, 9.09], [-0.0, 1.43, 9.21], [0.0, 11.32, 11.21], [2.0, 4.22, 11.17], [2.0, 2.83, 13.19], [0.0, 1.42, 13.19], [0.0, 0.0, 15.2], [2.0, 4.25, 15.2], [2.0, 2.83, 17.2], [0.0, 1.42, 17.2], [-8.02, 5.68, 19.19], [1.98, 4.25, 19.22], [2.03, 2.8, 21.2], [-0.06, 1.5, 21.13], [7.57, 5.82, 23.12], [2.38, 4.09, 23.25], [-0.0, 5.24, 7.65], [2.0, 9.75, 6.97], [2.0, 8.52, 9.09], [-0.0, 7.09, 9.21], [0.0, 5.65, 11.21], [2.0, 9.89, 11.17], [2.0, 8.5, 13.19], [0.0, 7.08, 13.19], [0.0, 5.67, 15.2], [-6.01, 4.25, 15.2], [2.0, 8.5, 17.2], [0.0, 7.08, 17.2], [0.02, 5.74, 19.28], [1.96, 9.9, 19.24], [1.9, 8.65, 21.36], [-0.0, 7.06, 21.43], [0.08, 5.19, 23.21], [-6.23, 4.63, 23.39], [4.0, 5.24, 7.65], [-2.01, 4.08, 6.97], [-2.0, 2.85, 9.09], [4.01, 7.09, 9.21], [4.01, 5.65, 11.21], [-2.0, 4.22, 11.17], [-2.0, 2.83, 13.19], [4.01, 7.08, 13.19], [4.01, 5.67, 15.2], [-2.0, 4.25, 15.2], [-2.0, 2.83, 17.2], [4.01, 7.08, 17.2], [3.96, 5.68, 19.22], [-1.99, 4.32, 19.12], [-2.13, 2.8, 20.98], [3.85, 7.16, 21.18], [4.16, 6.16, 23.4], [-2.07, 3.97, 23.04], [-0.32, 4.66, 36.26], [-2.77, 4.02, 36.01], [-1.27, 6.15, 35.82], [-0.58, 7.13, 34.3], [-0.41, 4.54, 33.9], [-2.9, 3.84, 33.6], [-2.23, 4.79, 32.17], [-0.72, 6.93, 31.82], [-0.56, 4.32, 31.46], [0.11, 5.28, 30.06], [-2.41, 4.56, 29.71], [-0.89, 6.7, 29.36], [-1.56, 2.91, 27.93], [-0.05, 5.06, 27.64], [-2.55, 4.33, 27.22], [-1.86, 5.33, 25.9], [-1.69, 2.71, 25.45], [-0.22, 4.9, 25.33], [3.69, 7.5, 36.26], [1.23, 6.86, 36.01], [2.73, 8.98, 35.82], [-4.59, 4.29, 34.3], [3.6, 7.37, 33.9], [1.11, 6.68, 33.6], [1.78, 7.62, 32.17], [-4.73, 4.09, 31.82], [3.45, 7.16, 31.46], [4.12, 8.11, 30.06], [1.62, 7.4, 29.71], [-4.9, 3.86, 29.34], [2.45, 5.74, 27.93], [3.96, 7.84, 27.54], [1.45, 7.18, 27.24], [2.11, 8.06, 25.76], [2.26, 5.56, 25.53], [3.77, 7.55, 25.11], [-2.99, 6.55, 36.26], [-5.45, 5.91, 36.01], [-3.95, 8.04, 35.82], [4.76, 3.35, 34.3], [-3.08, 6.43, 33.9], [-5.57, 5.73, 33.6], [-4.9, 6.68, 32.17], [-3.39, 8.82, 31.82], [-3.23, 6.21, 31.46], [-2.56, 7.17, 30.06], [-5.07, 6.45, 29.69], [-3.56, 8.58, 29.35], [-4.22, 4.79, 27.9], [-2.73, 6.95, 27.58], [-5.22, 6.25, 27.19], [-4.57, 7.24, 25.76], [-4.33, 4.57, 25.44], [-2.89, 6.71, 25.18], [1.02, 9.38, 36.26], [-1.44, 8.75, 36.01], [0.06, 10.87, 35.82], [0.76, 0.52, 34.3], [0.93, 9.26, 33.9], [-1.57, 8.57, 33.6], [-0.9, 9.51, 32.17], [-7.4, 5.98, 31.82], [0.78, 9.05, 31.46], [1.45, 10.0, 30.06], [-1.06, 9.28, 29.71], [-7.56, 5.75, 29.35], [-0.22, 7.64, 27.93], [1.31, 9.77, 27.57], [-1.21, 9.06, 27.22], [-0.5, 10.0, 25.82], [-0.38, 7.4, 25.51], [1.1, 9.42, 25.16], [2.35, 2.77, 36.26], [-0.1, 2.14, 36.01], [1.4, 4.26, 35.82], [2.09, 5.24, 34.3], [2.26, 2.65, 33.9], [-0.23, 1.96, 33.6], [0.44, 2.9, 32.17], [1.95, 5.04, 31.82], [2.11, 2.43, 31.46], [2.79, 3.39, 30.06], [0.28, 2.67, 29.71], [1.8, 4.81, 29.36], [1.12, 1.03, 27.92], [2.61, 3.17, 27.56], [0.12, 2.47, 27.24], [0.74, 3.4, 25.8], [0.98, 0.84, 25.53], [2.34, 2.92, 25.1], [6.36, 5.61, 36.26], [3.9, 4.97, 36.01], [5.4, 7.09, 35.82], [-1.92, 2.4, 34.3], [6.27, 5.48, 33.9], [3.78, 4.79, 33.6], [4.45, 5.74, 32.17], [-2.06, 2.2, 31.82], [6.12, 5.27, 31.46], [6.79, 6.22, 30.06], [4.28, 5.5, 29.7], [-2.23, 1.97, 29.35], [5.13, 3.86, 27.93], [6.65, 5.99, 27.61], [4.16, 5.26, 27.22], [4.86, 6.21, 25.78], [5.03, 3.66, 25.45], [6.58, 5.81, 25.23]], "largest_force_eV_per_A": 0.037}, "run_times": ["structure search with the learned potential PET-MAD and D3 (180 atoms): 249 s on 16 vCPUs (AMD EPYC).", "r²SCAN+rVV10 potentials and edges of a bulk crystal in our DFT code (2 atoms): 4 s on 16 vCPUs (AMD EPYC).", "HSE06 band edges of a bulk crystal in our DFT code (2 atoms): 6 s on 16 vCPUs (AMD EPYC).", "r²SCAN+rVV10 relaxation of a slab in our DFT code, 3 runs (72 to 180 atoms): 37 to 356 s each on 16 vCPUs (AMD EPYC).", "r²SCAN+rVV10 single point of a slab in our DFT code, 3 runs (72 to 180 atoms): 57 to 545 s each on 16 vCPUs (AMD EPYC, Intel Xeon)."]}